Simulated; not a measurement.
{"title": "S dissolved in CoAl, between its sites and at its vacancies", "series": ["Light impurities in CoAl, at Al vacancies", "Light impurities in CoAl, at Co vacancies", "Light impurities in CoAl, between the sites", "S in intermetallic compounds, at vacancies", "S in intermetallic compounds, between the sites"], "method": "Plane-wave PAW DFT in VASP 6.6.1, in a neutral periodic cell of the ideal crystal, of fixed size, with no spin–orbit coupling. The supercells have no spin, though PBEsol tested the guest's main structures for a moment. The learned potentials PET-MAD-S 1.6 and PET-OMat-S 1.0 proposed structures and shaped the optimiser's steps, and give none of the values. r²SCAN relaxed them with quicker settings: a coarse 2×2×2 k-mesh, a smearing of 0.2 eV, a cutoff of 400 eV, and softer PAW datasets, some with fewer semicore shells. Those also gave the guest's force constants, by central differences with the host held still. Its final energies are single points at 500 eV, with the recommended or harder datasets, on a 5×5×5 mesh in the coarse mesh's density (Harris's energy), extrapolated from a smearing of 0.1 eV to none. For those each structure was given any symmetry that it had within 0.1 Å, and stretched to those datasets' lattice, which was relaxed at 800 eV. r²SCAN+rVV10, PBEsol and RPBE gave single points at those structures on the coarse mesh, stretched to each one's own lattice (for r²SCAN+rVV10 only to first order, by the pressure), and take r²SCAN's correction for the mesh and its force constants. Each relaxed its own gases and elements.", "search": "Each potential relaxed the guest from starts all over the crystal and within 2.8 Å of each vacancy, and shook the lowest forms. Forms with a neighbour of another element in the vacancy, and the guest at that neighbour's site, were also sought. r²SCAN screened the unlike low ones by single points, and relaxed the likeliest. A lower form can be missed, and the guest meets no other defect or guest. Twenty random cases were searched again, harder and from another seed but with the same potentials. They gave no lower interstitial, and one trap that was 0.04 eV lower. ", "definitions": "A solution energy is that of putting one guest atom in the crystal, in the lowest form found, and is positive where that costs energy. It's static unless it has the zero-point energies, of the guest and the gas alone. At a vacancy the guest may take the empty site or lie beside it, and the removed atom joins its own pure element (face-centred cubic Al; hexagonal close-packed Co), so those energies are lower in a crystal that is poor in that element, and the sites are not for one equilibrium. A binding energy is that gained when an interstitial guest meets a vacancy that is already there. A solubility is the guests per host atom in equilibrium with 1 bar of each named gas, for an ideal gas and guests that don't meet. Above about −2 it only says how far the guest's activity must fall for the solution to be dilute, and any compound that the guest forms with the host would cap it. Values at a temperature count the guest's own harmonic vibrations and its equivalent places, but not the host's vibrations, expansion, melting or changes of phase, which can be worth a decade or two. A relaxation volume is the defect's swelling of the crystal at a fixed shape: the rise in the cell's pressure times its volume, over the bulk modulus for an even scaling of the perfect crystal. A free crystal's can differ much where the crystal is anisotropic or its atoms shift under pressure, and a small one even in sign. The strain energy is roughly what the even swelling would release, and hasn't been taken off.", "known_errors": "We found no sound measurement for this sort of guest and host, so these values are unchecked. In tests, a still finer mesh moved solution and binding energies by up to 0.07 eV (6%) in eight cases, harder datasets at 600 eV by up to 0.04 eV (1%) in six, and a self-consistent density moved five solution energies by up to 0.03 eV (1%). Seventeen metals' vacancies were within 3% of a second program's. The fine mesh's own correction can be 0.6 eV (20 to 60%), so the other methods, which borrow it, aren't wholly independent. The cell's size wasn't tested. Relaxation volumes come from the coarse mesh, and were up to 12% off for five interstitials, and probably about 20% for copper's vacancy, though one doubtful test gave 50%.", "doubts": ["In tests with spin in another program, r²SCAN gave this crystal moments, alone or around a vacancy, which are probably an error of that functional. These runs leave them out.", "Some of these results are doubtful; see the notes after them."], "host": {"name": "CoAl", "structure": "CsCl type", "space_group": "Pm-3m (221)", "r²SCAN lattice constants, Å": [2.822, 2.822, 2.822], "r²SCAN bulk modulus, under a uniform stretch with no relaxation, GPa": 198, "supercell": "108 sites, about 12 Å or more from their images", "formation energy, eV per atom": {"r²SCAN": -0.57, "r²SCAN+rVV10": -0.56, "PBEsol": -0.63, "RPBE": -0.58}, "r²SCAN mean Bader charges, e": {"Co": -2.05, "Al": 2.05}}, "forms": {"as an interstitial": {"solution energy, eV": {"from S₂ gas": {"static": {"r²SCAN": 5.41, "r²SCAN+rVV10": 5.27, "PBEsol": 4.32, "RPBE": 4.66}, "with zero-point energies": {"r²SCAN": 5.47, "r²SCAN+rVV10": 5.33, "PBEsol": 4.38, "RPBE": 4.73}}, "from H₂S, leaving H₂": {"static": {"r²SCAN": 6.23, "r²SCAN+rVV10": 6.09, "PBEsol": 5.29, "RPBE": 5.44}, "with zero-point energies": {"r²SCAN": 6.17, "r²SCAN+rVV10": 6.04, "PBEsol": 5.23, "RPBE": 5.39}}}, "agreement": "r²SCAN, r²SCAN+rVV10, PBEsol and RPBE put the static solution energy from S₂ gas from 4.32 to 5.41 eV, a spread of 20% of r²SCAN's value.", "log₁₀ of the solubility in this form": {"under S₂": {"100 °C": {"r²SCAN": -78.2, "r²SCAN+rVV10": -76.3, "PBEsol": -63.5, "RPBE": -68.1}, "400 °C": {"r²SCAN": -45.4, "r²SCAN+rVV10": -44.4, "PBEsol": -37.2, "RPBE": -39.8}, "800 °C": {"r²SCAN": -30.1, "r²SCAN+rVV10": -29.5, "PBEsol": -25.0, "RPBE": -26.6}}, "under H₂S and H₂": {"100 °C": {"r²SCAN": -86.1, "r²SCAN+rVV10": -84.2, "PBEsol": -73.4, "RPBE": -75.5}, "400 °C": {"r²SCAN": -48.7, "r²SCAN+rVV10": -47.7, "PBEsol": -41.7, "RPBE": -42.8}, "800 °C": {"r²SCAN": -31.3, "r²SCAN+rVV10": -30.6, "PBEsol": -26.9, "RPBE": -27.6}}}, "r²SCAN's lowest form": {"form": "The guest lies 1.5 Å from the nearest site, which is one of Al.", "guest's nearest atoms' distances, Å": {"Co": [2.0, 2.0, 2.32, 2.32], "Al": [2.06, 2.06]}, "guest's Bader charge, e": -1.55, "guest's Bader volume, Å³": 14.8, "quanta of the guest's vibrations, meV": [44, 59, 65], "relaxation volume, Å³": 24.0, "strain energy of the fixed cell, eV": 0.29, "atoms around the guest (x y z from it, Å)": "Co 0.96 -1.75 0.00; Co 0.96 1.75 0.00; Al -0.66 0.00 1.95; Al -0.66 0.00 -1.95; Co -1.85 1.39 0.00; Co -1.85 -1.39 0.00; Al 2.27 0.00 -1.41; Al 2.27 0.00 1.41; Al -0.53 -2.87 -1.47; Al -0.53 -2.87 1.47; Al -0.53 2.87 -1.47; Al -0.53 2.87 1.47; Co 0.91 1.45 2.88; Co 0.91 -1.45 2.88; Co 0.91 1.45 -2.88; Co 0.91 -1.45 -2.88"}}, "at the Al vacancy": {"lone vacancy's formation energy, eV": {"r²SCAN": 3.24, "r²SCAN+rVV10": 3.32, "PBEsol": 3.2, "RPBE": 2.81}, "solution energy, with the making of the vacancy, eV": {"from S₂ gas": {"static": {"r²SCAN": 2.75, "r²SCAN+rVV10": 2.52, "PBEsol": 1.61, "RPBE": 2.51}, "with zero-point energies": {"r²SCAN": 2.76, "r²SCAN+rVV10": 2.53, "PBEsol": 1.63, "RPBE": 2.53}}, "from H₂S, leaving H₂": {"static": {"r²SCAN": 3.56, "r²SCAN+rVV10": 3.34, "PBEsol": 2.58, "RPBE": 3.28}, "with zero-point energies": {"r²SCAN": 3.46, "r²SCAN+rVV10": 3.23, "PBEsol": 2.48, "RPBE": 3.19}}}, "binding energy, eV": {"static": {"r²SCAN": 5.9, "r²SCAN+rVV10": 6.07, "PBEsol": 5.9, "RPBE": 4.96}, "with zero-point energies": {"r²SCAN": 5.94, "r²SCAN+rVV10": 6.12, "PBEsol": 5.95, "RPBE": 5.01}}, "agreement": "r²SCAN, r²SCAN+rVV10, PBEsol and RPBE put the static binding energy from 4.96 to 6.07 eV, a spread of 19% of r²SCAN's value.", "log₁₀ of the vacancies per host atom that would trap half of the guests": {"100 °C": {"r²SCAN": -80.1, "r²SCAN+rVV10": -82.4, "PBEsol": -80.2, "RPBE": -67.4}, "400 °C": {"r²SCAN": -44.5, "r²SCAN+rVV10": -45.8, "PBEsol": -44.5, "RPBE": -37.5}, "800 °C": {"r²SCAN": -28.0, "r²SCAN+rVV10": -28.8, "PBEsol": -28.0, "RPBE": -23.6}}, "in r²SCAN": {"form": "The guest is on a site of Al, 0.0 Å from its centre.", "guest's nearest atoms' distances, Å": {"Co": [2.34, 2.34, 2.34, 2.34, 2.34, 2.34, 2.34, 2.34], "Al": [2.9, 2.9, 2.9, 2.9, 2.9, 2.9]}, "guest's Bader charge, e": -0.81, "guest's Bader volume, Å³": 13.4, "quanta of the guest's vibrations, meV": [25, 25, 25], "relaxation volume, Å³": -0.8, "strain energy of the fixed cell, eV": 0.0, "atoms around the guest (x y z from it, Å)": "Co 1.35 -1.35 -1.35; Co -1.35 1.35 -1.35; Co 1.35 1.35 1.35; Co -1.35 -1.35 -1.35; Co 1.35 -1.35 1.35; Co -1.35 1.35 1.35; Co -1.35 -1.35 1.35; Co 1.35 1.35 -1.35; Al 0.00 -2.90 0.00; Al 0.00 0.00 2.90; Al -2.90 0.00 0.00; Al 0.00 0.00 -2.90; Al 2.90 0.00 0.00; Al 0.00 2.90 0.00"}}, "at the Co vacancy": {"lone vacancy's formation energy, eV": {"r²SCAN": 1.02, "r²SCAN+rVV10": 1.07, "PBEsol": 1.1, "RPBE": 0.94}, "solution energy, with the making of the vacancy, eV": {"from S₂ gas": {"static": {"r²SCAN": 2.79, "r²SCAN+rVV10": 2.59, "PBEsol": 2.03, "RPBE": 2.58}, "with zero-point energies": {"r²SCAN": 2.8, "r²SCAN+rVV10": 2.6, "PBEsol": 2.04, "RPBE": 2.6}}, "from H₂S, leaving H₂": {"static": {"r²SCAN": 3.61, "r²SCAN+rVV10": 3.41, "PBEsol": 2.99, "RPBE": 3.36}, "with zero-point energies": {"r²SCAN": 3.51, "r²SCAN+rVV10": 3.3, "PBEsol": 2.89, "RPBE": 3.26}}}, "binding energy, eV": {"static": {"r²SCAN": 3.64, "r²SCAN+rVV10": 3.75, "PBEsol": 3.39, "RPBE": 3.02}, "with zero-point energies": {"r²SCAN": 3.69, "r²SCAN+rVV10": 3.8, "PBEsol": 3.44, "RPBE": 3.07}}, "agreement": "r²SCAN, r²SCAN+rVV10, PBEsol and RPBE put the static binding energy from 3.02 to 3.75 eV, a spread of 20% of r²SCAN's value.", "log₁₀ of the vacancies per host atom that would trap half of the guests": {"100 °C": {"r²SCAN": -49.7, "r²SCAN+rVV10": -51.2, "PBEsol": -46.4, "RPBE": -41.3}, "400 °C": {"r²SCAN": -27.7, "r²SCAN+rVV10": -28.5, "PBEsol": -25.8, "RPBE": -23.1}, "800 °C": {"r²SCAN": -17.5, "r²SCAN+rVV10": -18.0, "PBEsol": -16.4, "RPBE": -14.6}}, "in r²SCAN": {"form": "The guest is on a site of Co, 0.0 Å from its centre.", "guest's nearest atoms' distances, Å": {"Al": [2.51, 2.51, 2.51, 2.51, 2.51, 2.51, 2.51, 2.51], "Co": [2.86, 2.86, 2.86, 2.86, 2.86, 2.86]}, "guest's Bader charge, e": -1.72, "guest's Bader volume, Å³": 18.5, "quanta of the guest's vibrations, meV": [22, 22, 22], "relaxation volume, Å³": 7.0, "strain energy of the fixed cell, eV": 0.03, "atoms around the guest (x y z from it, Å)": "Al -1.45 1.45 1.45; Al 1.45 -1.45 1.45; Al -1.45 -1.45 -1.45; Al -1.45 -1.45 1.45; Al 1.45 1.45 -1.45; Al 1.45 1.45 1.45; Al -1.45 1.45 -1.45; Al 1.45 -1.45 -1.45; Co 0.00 0.00 2.86; Co -2.86 0.00 0.00; Co 0.00 -2.86 0.00; Co 0.00 2.86 0.00; Co 0.00 0.00 -2.86; Co 2.86 0.00 0.00"}}}, "notes_on_the_results": {"doubts": ["The fixed cell holds 0.29 eV of strain with the lowest interstitial, and in a larger one its energy would probably be lower by half of that or more."]}, "run_times": ["a perfect crystal, relaxed in r²SCAN in VASP, 4 runs (1 to 2 atoms): 50 to 189 s each on 32 vCPUs (AMD EPYC, Intel Xeon).", "a perfect crystal, relaxed in PBEsol in VASP, 3 runs (1 to 2 atoms): 21 to 140 s each on 32 vCPUs (AMD EPYC).", "a perfect crystal, relaxed in RPBE in VASP, 3 runs (1 to 2 atoms): 27 to 172 s each on 32 vCPUs (AMD EPYC).", "a perfect crystal, relaxed in r²SCAN+rVV10 in VASP, 3 runs (1 to 2 atoms): 52 to 237 s each on 32 vCPUs (AMD EPYC).", "a reference gas, relaxed in r²SCAN in VASP, with its vibrations, 3 runs (2 to 3 atoms): 197 to 384 s each on 16 vCPUs (AMD EPYC).", "a reference gas, relaxed in PBEsol in VASP, with its vibrations, 3 runs (2 to 3 atoms): 159 to 232 s each on 16 vCPUs (AMD EPYC).", "a reference gas, relaxed in RPBE in VASP, with its vibrations, 3 runs (2 to 3 atoms): 90 to 222 s each on 16 vCPUs (AMD EPYC, Intel Xeon).", "a reference gas, relaxed in r²SCAN+rVV10 in VASP, with its vibrations, 3 runs (2 to 3 atoms): 550 to 1,131 s each on 16 vCPUs (AMD EPYC, Intel Xeon).", "single points in r²SCAN and r²SCAN+rVV10 in VASP, with Bader charges by critic2, and r²SCAN's levels on the fine mesh, 7 runs (107 to 109 atoms): 1,360 to 4,614 s each on 32 vCPUs (AMD EPYC, Intel Xeon).", "a PBEsol single point in VASP, on the coarse mesh, 7 runs (107 to 109 atoms): 536 to 968 s each on 16 vCPUs (AMD EPYC, Intel Xeon).", "a RPBE single point in VASP, on the coarse mesh, 7 runs (107 to 109 atoms): 557 to 870 s each on 16 vCPUs (AMD EPYC, Intel Xeon).", "a search for forms and paths with the learned potential PET-MAD-S 1.6, which only proposes structures (109 atoms): 582 s on 8 vCPUs (Intel Xeon).", "a search for forms and paths with the learned potential PET-OMat-S 1.0, which only proposes structures (109 atoms): 588 s on 8 vCPUs (AMD EPYC).", "the choice of the next runs, with any further paths from the learned potential PET-MAD-S 1.6, 3 runs: 2 to 3 s each on 4 vCPUs (AMD EPYC).", "a r²SCAN single point in VASP, to screen a proposed structure, 10 runs (107 to 109 atoms): 550 to 2,429 s each on 16 vCPUs (AMD EPYC).", "a r²SCAN relaxation in VASP, with the guest's force constants, 5 runs (108 to 109 atoms): 1,678 to 3,327 s each on 32 vCPUs (AMD EPYC).", "a r²SCAN search for a saddle in VASP, with the guest's force constants and a descent to its ends (109 atoms): 2,424 s on 32 vCPUs (Intel Xeon).", "PBEsol single points in VASP, with and without spin, 4 runs (108 to 109 atoms): 1,824 to 2,434 s each on 16 vCPUs (AMD EPYC, Intel Xeon).", "a search for single sites' forms with the learned potential PET-MAD-S 1.6, which only proposes structures, 2 runs (107 atoms): 185 to 326 s each on 4 vCPUs (AMD EPYC).", "a search for single sites' forms with the learned potential PET-OMat-S 1.0, which only proposes structures, 2 runs (107 atoms): 152 to 244 s each on 4 vCPUs (AMD EPYC).", "a r²SCAN relaxation in VASP, 3 runs (107 atoms): 760 to 1,330 s each on 32 vCPUs (AMD EPYC).", "a search for the guest's forms at a vacancy with the learned potential PET-MAD-S 1.6, which only proposes structures, 4 runs (108 atoms): 145 to 389 s each on 8 vCPUs (AMD EPYC, Intel Xeon).", "a search for the guest's forms at a vacancy with the learned potential PET-OMat-S 1.0, which only proposes structures, 2 runs (108 atoms): 130 to 155 s each on 8 vCPUs (AMD EPYC)."]}